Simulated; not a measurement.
{"material": "I-42m Cu₂ZnGeS₄(110) on F-43m CdS(110)", "family": "junctions of semiconductors and insulators", "design": {"substrate": "CdS F-43m", "film": "Cu2ZnGeS4", "fit": 1}, "method": "One abrupt interface between two stoichiometric slabs in vacuum, at 0 K, with the film strained to the substrate. Indices are on the axes of each space group's standard setting. Each crystal was relaxed beforehand in r²SCAN+rVV10 in VASP. The learned potential PET-MAD ranked its faces and endings, and with D3 chose the arrangement, and but for magnetic metals and some other magnets set the film's thinning and inner displacements and each slab's far face, which DFT holds as they are. r²SCAN+rVV10 in our DFT code (PAW, 480 eV, dipole correction) relaxed up to 6 Å on each side of the interface, and the same atoms of each slab alone, for up to three pairs of endings. The values are those of the pair with the highest work of separation less the cost of its two cuts, which is the potential's less what the bare slabs gain in DFT. Band edges are those of the unstrained bulk crystals in HSE06, plus any spin–orbit shift from r²SCAN in VASP, lined up by the atoms' potentials in each slab's middle, and followed to the interface along any field there.", "check_against_measurements": {"summary": "The valence offsets were compared with published measurements on 103 pairs, whatever face was measured, and the conduction offsets on 40, many of them derived from measured gaps. They were 0.91 and 0.93 eV off (root mean square). Half of the valence offsets were within 0.38 eV, but 19 missed by over 1 eV, and the worst by 3.9 eV. Sorted afterwards, those with a face that is said to be made neutral by a partly filled plane, or with a warning of a field, did no better than predicting no change, and those with a gap of over 6 eV were about 1.2 eV off. The work and the dipole are unchecked. About a fifth of the library was added after this comparison: most of its magnets, ordered alloys and semimetals, every crystal of over 24 atoms, and those with Pr, Nd or a noble gas.", "properties": {"valence offset": {"bar": "missed, with a mean error in a change of 0.92 eV, against a bar of 0.35 and 1.76 for predicting no change", "least_change_taken_as_resolved": "0.95 eV"}, "conduction offset": {"bar": "missed, with a mean error in a change of 0.70 eV, against a bar of 0.35 and 1.42 for predicting no change", "least_change_taken_as_resolved": "0.95 eV"}}}, "known_limit": "Our DFT code often warns that a k-mesh, which is shifted off Γ, lacks the crystal's symmetry. For 107 bulk crystals with that warning, the HSE06 gaps were within 0.1 eV of VASP's. Its effect on the slabs is untested.", "warnings": ["Nothing tests how far the two crystals would react in time, or whether this interface could be grown. Other faces, endings or oxygen contents can give very different values."], "caution": "Some of these results are doubtful; see the notes after them.", "substrate": {"formula": "CdS", "space_group": "F-43m", "lattice_lengths_A": [5.862, 5.862, 5.862], "face": "(110)", "cells_in_the_ending": 1, "outer_planes_before_relaxing": "CdS, CdS at 2.1 Å", "on_the_relaxed_bare_face": "each element's outermost atom lies at a depth of 0.0 Å for S and 0.7 Å for Cd", "hse06_gap_eV": 2.11, "r2scan_rvv10_gap_without_spin_orbit_coupling_eV": 1.5, "spin_orbit_coupling_included": true, "bare_ionisation_energy_eV": 6.7, "bare_electron_affinity_eV": 4.59}, "film": {"formula": "Cu2ZnGeS4", "space_group": "I-42m", "lattice_lengths_A": [5.262, 5.262, 10.58], "face": "(110)", "cells_in_the_ending": 1, "outer_planes_before_relaxing": "CuS, ZnGeS₂ at 1.9 Å (the cut goes through a plane of Cu₂S₂, and leaves it partly filled, with CuS)", "on_the_relaxed_bare_face": "each element's outermost atom lies at a depth of 0.0 Å for S, 0.7 Å for Cu, 1.9 Å for Ge and 2.7 Å for Zn", "note": "The lattice lengths are the unstrained crystal's, and the bare levels the strained film's.", "hse06_gap_eV": 1.66, "r2scan_rvv10_gap_without_spin_orbit_coupling_eV": 0.8, "spin_orbit_coupling_included": true, "bare_ionisation_energy_eV": 6.15, "bare_electron_affinity_eV": 4.49}, "fit": "2 cells of Cu₂ZnGeS₄(110) on 3 of CdS(110), with [1-10] along [1-1-2], in 72.9 Å² and 162 atoms; the film is strained by −3.5% and −4.0% in the plane and +3.4% along its normal", "values": {"valence_offset_eV": 0.4, "conduction_offset_eV": -0.05, "work_of_separation_J_per_m2": 0.84, "shortest_distance_across_A": 2.17, "interface_dipole_eV": -0.15, "alignment": "between types I and II, as the two conduction edges are nearly level"}, "standard_errors": {}, "definitions": {"valence_offset_eV": "The film's valence edge less the substrate's.", "conduction_offset_eV": "The film's conduction edge less the substrate's.", "work_of_separation_J_per_m2": "The energy to part the interface into two relaxed slabs, with the film still strained.", "shortest_distance_across_A": "The shortest distance between an atom of the substrate and one of the film.", "interface_dipole_eV": "How far joining raises the film's levels against the substrate's, from where a common vacuum level puts them."}, "search": ["the learned potential PET-MAD, with D3's dispersion, relaxed 32 placings, and has a work of separation of 0.85 J/m² for this one", "CdS ends, before relaxing and in one cell of its face, in CdS, CdS at 2.1 Å", "Cu₂ZnGeS₄ ends, before relaxing and in one cell of its face, in CuS, ZnGeS₂ at 1.9 Å (the cut goes through a plane of Cu₂S₂, and leaves it partly filled, with CuS)"], "other_endings": [], "bonding": "shortest distance across 2.17 Å (Cu–S, the film's atom first); contacts within 1.17 times their covalent radii and 0.7 Å of both atoms' shortest: Cu–S 2.7 per nm² at 2.17–2.18 Å, S–Cd 2.7 per nm² at 2.53–2.64 Å", "structure": {"cell_A": [[4.145, 5.862, 0.0], [-8.29, 5.862, 0.0], [0.0, 0.0, 60.48]], "symbols": "Cd S Cd S Cd S Cd S Cd S Cd S Cd S Cd S Cd S Cd S Cd S Cd S Cd S Cd S Cd S Cd S Cd S Cd S Cd S Cd S Cd S Cd S Cd S Cd S Cd S Cd S Cd S Cd S Cd S Cd S Cd S Cd S Cd S Cu S Zn Ge S S S Cu Cu S Zn Ge S S S Cu Cu S Zn Ge S S S Cu Cu S Zn Ge S S S Cu Cu S Zn Ge S S S Cu Cu S Zn Ge S S S Cu Cu S Zn Ge S S S Cu Cu S Zn Ge S S S Cu Cu S Zn Ge S S S Cu Cu S Zn Ge S S S Cu Cu S Zn Ge S S S Cu Cu S Zn Ge S S S Cu", "substrate_atoms": 66, "positions_from_the_learned_potential_A": [[-4.14, 6.3, 8.03], [-2.06, 7.45, 7.38], [-2.07, 8.83, 9.48], [-4.14, 10.28, 9.65], [-4.14, 5.91, 11.71], [-2.07, 7.37, 11.62], [-2.07, 8.79, 13.72], [-4.15, 10.26, 13.72], [-4.15, 5.86, 15.8], [-2.07, 7.33, 15.8], [-2.07, 8.79, 17.87], [-4.15, 10.26, 17.87], [-4.15, 5.86, 19.94], [-2.07, 7.33, 19.94], [-2.07, 8.79, 22.01], [-4.15, 10.26, 22.01], [-4.16, 5.81, 24.1], [-2.1, 7.28, 24.02], [-2.15, 8.79, 26.04], [-4.14, 10.32, 26.09], [-4.48, 6.16, 27.85], [-2.18, 7.15, 27.95], [0.01, 0.44, 8.03], [-6.21, 7.45, 7.38], [2.08, 2.96, 9.48], [0.01, 4.42, 9.65], [0.0, 0.05, 11.71], [-6.21, 7.37, 11.62], [2.07, 2.93, 13.72], [0.0, 4.4, 13.72], [0.0, 0.0, 15.8], [-6.22, 7.33, 15.8], [2.07, 2.93, 17.87], [0.0, 4.4, 17.87], [0.0, 0.0, 19.94], [-6.22, 7.33, 19.94], [2.07, 2.93, 22.01], [0.0, 4.4, 22.01], [-0.01, 0.07, 24.03], [-6.19, 7.35, 24.11], [2.07, 2.99, 26.18], [-0.04, 4.38, 26.09], [-8.11, 5.96, 28.11], [-6.27, 7.69, 28.39], [0.01, 6.3, 8.03], [-2.06, 1.59, 7.38], [-2.07, 2.96, 9.48], [-4.14, 4.42, 9.65], [0.0, 5.91, 11.71], [-2.07, 1.51, 11.62], [-2.07, 2.93, 13.72], [-4.15, 4.4, 13.72], [0.0, 5.86, 15.8], [-2.07, 1.47, 15.8], [-2.07, 2.93, 17.87], [-4.15, 4.4, 17.87], [0.0, 5.86, 19.94], [-2.07, 1.47, 19.94], [-2.07, 2.93, 22.01], [-4.15, 4.4, 22.01], [0.0, 5.88, 24.06], [-2.1, 1.51, 24.12], [-2.07, 2.89, 26.29], [-4.19, 4.32, 26.19], [-0.04, 5.86, 28.12], [2.08, 7.21, 28.3], [-4.43, 5.78, 52.39], [-4.87, 7.7, 53.1], [-1.86, 5.45, 50.41], [-5.77, 8.02, 51.16], [-1.72, 7.52, 51.2], [-3.79, 4.41, 50.92], [-4.79, 7.42, 49.17], [-2.57, 7.92, 49.16], [-4.7, 5.2, 49.01], [-0.58, 4.37, 48.91], [-5.78, 8.06, 47.12], [-1.64, 5.14, 47.13], [-3.75, 4.48, 47.12], [-1.73, 7.35, 47.12], [-0.62, 4.42, 45.27], [-4.71, 5.11, 45.2], [-2.64, 8.04, 45.2], [-4.77, 7.35, 45.13], [-1.63, 5.13, 43.28], [-5.78, 8.07, 43.28], [-1.68, 7.41, 43.27], [-3.8, 4.41, 43.27], [-4.77, 7.35, 41.42], [-2.64, 8.04, 41.35], [-4.71, 5.11, 41.35], [-0.62, 4.42, 41.28], [-5.78, 8.06, 39.43], [-1.64, 5.14, 39.43], [-3.75, 4.48, 39.42], [-1.73, 7.35, 39.42], [-0.62, 4.42, 37.57], [-4.71, 5.11, 37.5], [-2.64, 8.04, 37.5], [-4.77, 7.35, 37.44], [-1.66, 5.14, 35.61], [-5.79, 8.07, 35.6], [-1.7, 7.43, 35.57], [-3.84, 4.43, 35.52], [-4.78, 7.33, 33.74], [-2.65, 8.05, 33.63], [-4.64, 5.04, 33.47], [-0.64, 4.46, 33.66], [0.22, 8.39, 32.25], [-1.59, 5.14, 31.74], [-3.73, 4.61, 31.45], [-1.73, 7.38, 31.7], [-0.34, 4.37, 30.14], [-0.92, 2.25, 29.93], [1.78, 5.78, 52.39], [1.35, 7.7, 53.1], [-3.93, 11.32, 50.41], [0.45, 8.02, 51.16], [0.35, 1.66, 51.2], [2.42, 4.41, 50.92], [1.43, 7.42, 49.17], [-0.5, 2.06, 49.16], [1.52, 5.2, 49.01], [-2.65, 10.23, 48.91], [0.44, 8.06, 47.12], [-3.71, 11.0, 47.13], [2.47, 4.48, 47.12], [0.34, 1.48, 47.12], [-2.69, 10.28, 45.27], [1.51, 5.11, 45.2], [-0.56, 2.18, 45.2], [1.45, 7.35, 45.13], [-3.7, 10.99, 43.28], [0.44, 8.07, 43.28], [0.4, 1.55, 43.27], [2.42, 4.41, 43.27], [1.45, 7.35, 41.42], [-0.57, 2.18, 41.35], [1.51, 5.11, 41.35], [-2.69, 10.28, 41.28], [0.44, 8.06, 39.43], [-3.71, 11.0, 39.43], [2.47, 4.48, 39.42], [0.34, 1.48, 39.42], [-2.69, 10.28, 37.57], [1.51, 5.11, 37.5], [-0.56, 2.18, 37.5], [1.45, 7.35, 37.44], [-3.71, 10.99, 35.58], [0.42, 8.08, 35.62], [0.39, 1.56, 35.57], [2.4, 4.42, 35.53], [1.46, 7.32, 33.79], [-0.54, 2.21, 33.63], [1.55, 5.03, 33.51], [-2.67, 10.3, 33.62], [-6.11, 8.34, 32.18], [-3.71, 10.95, 31.75], [2.45, 4.58, 31.5], [0.24, 1.46, 31.68], [-2.65, 10.41, 29.92], [-2.39, 8.27, 29.79]], "relaxed_positions_A": [[-4.14, 6.3, 8.03], [-2.06, 7.45, 7.38], [-2.07, 8.83, 9.48], [-4.14, 10.28, 9.65], [-4.14, 5.91, 11.71], [-2.07, 7.37, 11.62], [-2.07, 8.79, 13.72], [-4.15, 10.26, 13.72], [-4.15, 5.86, 15.8], [-2.07, 7.33, 15.8], [-2.07, 8.79, 17.87], [-4.15, 10.26, 17.87], [-4.15, 5.86, 19.94], [-2.07, 7.33, 19.94], [-2.07, 8.79, 22.01], [-4.15, 10.26, 22.01], [-4.17, 5.81, 24.1], [-2.1, 7.28, 24.02], [-2.16, 8.79, 26.04], [-4.14, 10.33, 26.1], [-4.48, 6.12, 27.89], [-2.2, 7.15, 27.94], [0.01, 0.44, 8.03], [-6.21, 7.45, 7.38], [2.08, 2.96, 9.48], [0.01, 4.42, 9.65], [0.0, 0.05, 11.71], [-6.21, 7.37, 11.62], [2.07, 2.93, 13.72], [0.0, 4.4, 13.72], [0.0, 0.0, 15.8], [-6.22, 7.33, 15.8], [2.07, 2.93, 17.87], [0.0, 4.4, 17.87], [0.0, 0.0, 19.94], [-6.22, 7.33, 19.94], [2.07, 2.93, 22.01], [0.0, 4.4, 22.01], [-0.01, 0.07, 24.03], [-6.19, 7.35, 24.11], [2.08, 2.98, 26.18], [-0.03, 4.37, 26.08], [-8.13, 5.97, 28.11], [-6.27, 7.69, 28.39], [0.01, 6.3, 8.03], [-2.06, 1.59, 7.38], [-2.07, 2.96, 9.48], [-4.14, 4.42, 9.65], [0.0, 5.91, 11.71], [-2.07, 1.51, 11.62], [-2.07, 2.93, 13.72], [-4.15, 4.4, 13.72], [0.0, 5.86, 15.8], [-2.07, 1.47, 15.8], [-2.07, 2.93, 17.87], [-4.15, 4.4, 17.87], [0.0, 5.86, 19.94], [-2.07, 1.47, 19.94], [-2.07, 2.93, 22.01], [-4.15, 4.4, 22.01], [0.0, 5.88, 24.06], [-2.1, 1.51, 24.12], [-2.07, 2.9, 26.28], [-4.2, 4.33, 26.19], [-0.05, 5.87, 28.11], [2.07, 7.21, 28.29], [-4.43, 5.79, 52.4], [-4.87, 7.7, 53.11], [-1.85, 5.46, 50.43], [-5.77, 8.03, 51.17], [-1.72, 7.53, 51.22], [-3.79, 4.42, 50.94], [-4.79, 7.43, 49.18], [-2.57, 7.93, 49.17], [-4.7, 5.2, 49.03], [-0.58, 4.37, 48.93], [-5.78, 8.06, 47.14], [-1.64, 5.14, 47.14], [-3.75, 4.49, 47.14], [-1.73, 7.35, 47.14], [-0.62, 4.42, 45.28], [-4.71, 5.11, 45.22], [-2.63, 8.05, 45.21], [-4.77, 7.35, 45.15], [-1.63, 5.13, 43.29], [-5.78, 8.07, 43.29], [-1.68, 7.42, 43.29], [-3.8, 4.42, 43.29], [-4.77, 7.35, 41.43], [-2.64, 8.04, 41.37], [-4.71, 5.11, 41.36], [-0.62, 4.42, 41.3], [-5.78, 8.06, 39.44], [-1.64, 5.14, 39.44], [-3.75, 4.49, 39.44], [-1.73, 7.35, 39.44], [-0.62, 4.42, 37.58], [-4.71, 5.11, 37.52], [-2.63, 8.05, 37.51], [-4.77, 7.35, 37.45], [-1.65, 5.13, 35.62], [-5.78, 8.07, 35.61], [-1.7, 7.43, 35.59], [-3.84, 4.43, 35.54], [-4.78, 7.33, 33.74], [-2.65, 8.05, 33.64], [-4.64, 5.05, 33.49], [-0.64, 4.45, 33.66], [0.22, 8.39, 32.24], [-1.57, 5.14, 31.74], [-3.72, 4.62, 31.47], [-1.73, 7.38, 31.71], [-0.35, 4.36, 30.12], [-0.92, 2.21, 29.93], [1.78, 5.79, 52.4], [1.35, 7.7, 53.11], [-3.93, 11.32, 50.43], [0.45, 8.03, 51.17], [0.35, 1.66, 51.22], [2.42, 4.42, 50.94], [1.43, 7.43, 49.18], [-0.5, 2.07, 49.17], [1.52, 5.2, 49.03], [-2.65, 10.23, 48.93], [0.44, 8.06, 47.14], [-3.71, 11.0, 47.14], [2.47, 4.49, 47.14], [0.34, 1.49, 47.14], [-2.69, 10.28, 45.28], [1.51, 5.11, 45.22], [-0.56, 2.18, 45.21], [1.45, 7.35, 45.15], [-3.7, 10.99, 43.29], [0.44, 8.07, 43.29], [0.4, 1.55, 43.29], [2.42, 4.42, 43.29], [1.45, 7.35, 41.43], [-0.56, 2.18, 41.37], [1.51, 5.11, 41.36], [-2.69, 10.28, 41.3], [0.44, 8.06, 39.44], [-3.71, 11.0, 39.44], [2.47, 4.49, 39.44], [0.34, 1.49, 39.44], [-2.69, 10.28, 37.58], [1.51, 5.11, 37.52], [-0.56, 2.18, 37.51], [1.45, 7.35, 37.45], [-3.7, 10.99, 35.59], [0.42, 8.07, 35.62], [0.39, 1.56, 35.59], [2.4, 4.43, 35.55], [1.47, 7.32, 33.79], [-0.55, 2.21, 33.65], [1.54, 5.04, 33.54], [-2.66, 10.3, 33.63], [-6.1, 8.34, 32.17], [-3.7, 10.95, 31.75], [2.45, 4.58, 31.53], [0.24, 1.46, 31.69], [-2.65, 10.41, 29.91], [-2.36, 8.27, 29.79]], "largest_force_eV_per_A": 0.026}, "notes_on_the_results": {"warnings": ["Cu₂ZnGeS₄'s bare levels, and so the dipole, are those of its partly filled plane, and may be far from a real surface's. So may the line-up, where the crystals hardly bond."]}, "run_times": ["structure search with the learned potential PET-MAD and D3 (162 atoms): 218 s on 16 vCPUs (Intel Xeon).", "r²SCAN+rVV10 potentials and edges of a bulk crystal in our DFT code, 2 runs (2 to 8 atoms): 7 to 13 s each on 16 vCPUs (AMD EPYC, Intel Xeon).", "HSE06 band edges of a bulk crystal in our DFT code, 2 runs (2 to 8 atoms): 7 to 18 s each on 16 vCPUs (AMD EPYC, Intel Xeon).", "r²SCAN+rVV10 relaxation of a slab in our DFT code, 3 runs (66 to 162 atoms): 38 to 448 s each on 16 vCPUs (AMD EPYC, Intel Xeon).", "r²SCAN+rVV10 single point of a slab in our DFT code, 3 runs (66 to 162 atoms): 35 to 306 s each on 16 vCPUs (AMD EPYC, Intel Xeon)."]}